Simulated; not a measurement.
{"property": "cleavage with guests", "host": "AlN", "host_structure": "wurtzite", "plane": "(1 0 -1 0)", "guest": "Sn on Al sites", "coverage": "1.62 per nm², which is 1 in 4 of the plane's own cells", "series": ["The cleavage of wurtzite AlN on (1 0 -1 0), with guests on Al sites, 1 in 4 cells", "The cleavage of wurtzite AlN on (1 0 -1 0), with Sn on Al sites"], "definition": "The guests lie in an ordered sheet at the cut. The work of separation is the energy to part the crystal at a cut, per unit area, and so is the sum of the two new faces' energies. The rigid one moves the two sides apart with no atom relaxed, and the traction is its slope with the opening. The relaxed work's change for each guest is the guest's energy on the new face less that in the crystal, which is the segregation energy in Rice and Wang's theory of embrittlement. A negative one weakens the crystal. The number of guests is fixed, as in a fast fracture, and every cell is neutral. The relaxed work takes them from their lowest form in the crystal to their lowest on a face, and the rigid one parts the crystal as it has relaxed around them. The rigid values are those of one cut. The cut one layer further along, or one that leaves the guests on the other half, can be weaker. Other defects of the same atoms in the crystal, such as an interstitial guest beside a vacancy, weren't searched, and may be lower. The z axis is the plane's normal, so a slab's upper face is (1 0 -1 0).", "method": "r²SCAN in VASP 6.6.1 (a patched build), on 64 sites that are 10.8 Å thick, in a cell of 7.96 × 7.96 Å at 77°, with about 12.5 Å of vacuum once they're apart. The learned potential PET-MAD ranked the plane's cuts, of which r²SCAN's lowest was taken, and searched the clean faces for a reconstruction in this cell. It then relaxed the guest from the faces' outermost Al sites, and from each sort of Al site in the crystal, in 58 relaxations. r²SCAN relaxed the lowest forms, and every value and structure here is DFT's. In the crystal the plane's lattice and the cell's lean were held, and its height relaxed on the coarser mesh, so the traction at no opening isn't quite zero. Moments were tried with the guest in the crystal and on a face. Proposed forms in which a layer peels off were left out, since in a metastable crystal they begin another phase. So were clean faces on which the search's heat or hard shakes had put an atom on another element's site, or sunk one metal below another, which takes diffusion. The slab's middle, with 16 of its atoms, was held as in the crystal. The rest was relaxed on 8 k-points, and the energy is on 25 k-points, with Gaussian smearing of 0.1 eV and, where its faces differ, a dipole correction. A relaxation had that only if the slab has a gap and its two vacuum levels differ by over 1 eV. The closed cell has the same points in the plane, and its cut was opened by lengthening its third vector, with fewer points along that as it opens. All values are from plane waves to 600 eV and the PAW datasets Al, N_GW_new and Sn_d_GW. Stresses were corrected for the basis's Pulay stress. Moments, parallel on each face, were tried on the atoms that lose bonds, in the rigid cut and in any low slab with a gap under 0.6 eV. A magnetic state is given if it's over 4 meV lower, so where moments are just setting in, a traction can be too high by a few per cent of the peak. PBEsol and r²SCAN+rVV10 repeated the key energies, and the traction at r²SCAN's peak, as single points on its structures, strained to their own lattices, but for r²SCAN+rVV10, which is on r²SCAN's. HSE06 repeated the relaxed work on the unstrained structures and 4 k-points, with r²SCAN's change to the finer mesh added. The other functionals had the starting moments of r²SCAN's magnetic states, and tried no others. Bader's charges are from critic2. Neighbours are listed out to 2.30 Å, or to 1.22 times the nearest one's distance if that is more, and gaps are those on the k-mesh. There is no spin–orbit coupling, zero-point motion or temperature.", "known_errors": "Values of this sort haven't been checked against measurements. In a few tests, a finer k-mesh, a thicker slab or single points in a second code, our DFT code, moved a guest's change in the relaxed work by about 0.01 eV, or under 1% of its cell's work. A harder search of 9 random cases moved none by over 0.01 eV. Those forms are included, but a face, or a guest on a site, may have a lower one too. The changes in the rigid work and the traction depend far more on the guest's form, and on how it lies to the cut: with N in AlN, two equally low forms give the first as 0.0 and −1.0 eV. ", "doubts": ["Some of these results are doubtful; see the notes after them."], "change_in_the_relaxed_work_eV_per_guest": {"r2SCAN": -3.32, "PBEsol": -3.03, "r2SCAN+rVV10": -3.3, "HSE06": -3.21}, "agreement_on_that_change": "The methods agree on the sign. They span 0.29 eV, or 9% of their mean size.", "change_in_the_relaxed_work_percent": {"r2SCAN": -17.8, "PBEsol": -16.6, "r2SCAN+rVV10": -16.3, "HSE06": -17.8}, "change_in_the_rigid_work_eV_per_guest": {"r2SCAN": -3.01, "PBEsol": -2.66, "r2SCAN+rVV10": -2.97}, "change_in_the_peak_traction_percent": {"r2SCAN": -12.2, "PBEsol": -11.2, "r2SCAN+rVV10": -11.9}, "agreement_on_the_traction's_change": "The methods agree on the sign. They span 1 percentage points, or 8% of their mean size.", "relaxed_work_of_separation_J_per_m2": {"with_guests": {"r2SCAN": 3.98, "PBEsol": 3.91, "r2SCAN+rVV10": 4.38, "HSE06": 3.84}, "clean": {"r2SCAN": 4.84, "PBEsol": 4.69, "r2SCAN+rVV10": 5.24, "HSE06": 4.67}}, "peak_traction_GPa": {"with_guests": {"r2SCAN": 39.1, "PBEsol": 37.4, "r2SCAN+rVV10": 39.9}, "clean": {"r2SCAN": 44.5, "PBEsol": 42.1, "r2SCAN+rVV10": 45.3}}, "cut": {"bonds_broken_in_the_cell": "8 Al–N of 1.89 Å", "outermost_atoms": "4 Al + 4 N on both faces", "gap_between_its_atomic_planes_ang": 1.79}, "perfect_crystal_r2SCAN": {"space_group": "P6_3mc (186)", "conventional_cell_to_which_the_indices_refer": {"a_ang": 3.105, "c_ang": 4.975, "gamma": 120.0}, "gap_eV": 4.93, "atoms": [{"element": "Al", "neighbours_ang": "3 N at 1.887, 1 N at 1.899", "bader_charge_e": 2.41}, {"element": "N", "neighbours_ang": "3 Al at 1.887, 1 Al at 1.899", "bader_charge_e": -2.41}]}, "guest_in_the_crystal_r2SCAN": {"distance_from_the_cut's_middle_ang": 0.83, "neighbours_ang": "1 N at 2.108, 2 N at 2.132, 1 N at 2.167", "bader_charge_e": 1.54, "moment_muB": 0.18, "expansion_along_the_normal_ang": 0.09, "gap_eV": 0.61, "starts_on_the_coarser_mesh": [{"start": "one of the search's", "energy_eV": 0.17, "distance_from_the_cut's_middle_ang": 0.88, "neighbours_ang": "2 N at 2.123, 1 N at 2.144, 1 N at 2.190"}, {"start": "a trial of moments on every atom", "energy_eV": 0.03, "distance_from_the_cut's_middle_ang": 0.83, "neighbours_ang": "2 N at 2.113, 1 N at 2.163, 1 N at 2.209", "moment_muB": 0.18}, {"start": "a shake of the best", "ended": "as the one given"}], "structure": {"cell_ang": [[6.21, -4.975, 0.0], [6.21, 4.975, 0.0], [0.0, 0.0, 10.845]], "atoms_ang": ["Al -0.009 -0.052 0.921", "N -0.004 -1.938 0.918", "Al 1.558 -2.468 1.823", "N 1.573 -4.349 1.821", "Al 1.547 0.020 3.615", "N 1.548 -1.878 3.616", "Al 3.087 -2.474 4.532", "N 3.101 -4.370 4.513", "Al 3.108 0.013 6.311", "N 3.103 -1.881 6.318", "Al 4.653 -2.480 7.207", "N 4.649 -4.383 7.228", "Al 4.661 0.049 9.022", "N 4.617 -1.855 8.994", "N 6.177 -4.673 9.916", "Al 3.090 0.022 0.899", "N 3.099 -1.879 0.902", "Al 4.613 -2.463 1.872", "N 4.661 -4.367 1.805", "Al 4.646 0.015 3.610", "N 4.629 -1.883 3.654", "Al 6.206 -2.469 4.511", "N 6.205 -4.368 4.519", "Al 6.212 0.010 6.304", "N 6.213 -1.893 6.312", "Al 7.801 -2.470 7.152", "N 7.764 -4.377 7.230", "Al 7.795 0.099 8.992", "N 7.953 -1.754 8.853", "Al 9.311 -2.492 9.931", "N 9.303 -4.394 9.933", "Al 6.196 0.105 0.949", "N 6.156 -1.745 1.154", "Al 7.758 -2.468 1.821", "N 7.742 -4.379 1.809", "Al 7.762 0.011 3.608", "N 7.772 -1.889 3.623", "Al 9.327 -2.474 4.494", "N 9.309 -4.371 4.517", "Al 9.314 0.009 6.303", "N 9.347 -1.889 6.270", "Al 10.871 -2.491 7.202", "N 10.872 -4.384 7.211", "Al 10.821 -0.077 9.000", "N 10.863 -1.964 9.007", "Al 12.422 -2.460 9.936", "N 12.434 -4.386 9.948", "Al 9.313 0.027 0.895", "N 9.306 -1.869 0.888", "Al 10.843 -2.462 1.811", "N 10.824 -4.339 1.822", "Al 10.864 0.022 3.612", "N 10.872 -1.874 3.600", "Al 12.415 -2.470 4.508", "N 12.414 -4.373 4.505", "Al 12.415 0.017 6.318", "N 12.420 -1.880 6.308", "Al 13.971 -2.472 7.200", "N 13.970 -4.350 7.183", "Al 13.991 -0.063 9.010", "N 13.993 -1.947 9.012", "Al 15.530 -2.476 9.948", "N 15.550 -4.359 9.944", "Sn 6.340 -2.515 10.015"]}}, "guest_on_a_face_r2SCAN": {"face": "upper", "height_over_the_host's_outermost_atom_ang": 0.41, "neighbours_ang": "1 N at 2.025, 2 N at 2.136", "bader_charge_e": 1.45, "moment_muB": 0.26, "slab_gap_eV": 1.04, "ionisation_energy_of_the_highest_filled_level_which_may_be_a_surface_state_eV": {"upper_face": 5.41, "lower_face": 5.57}, "moment_muB_per_cell": 1.0, "starts_on_the_coarser_mesh": [{"start": "one of the search's", "energy_eV": 0.25, "face": "upper", "height_over_the_host's_outermost_atom_ang": 0.44, "neighbours_ang": "1 N at 2.030, 2 N at 2.149"}, {"start": "a trial of moments", "ended": "as the one given"}, {"start": "a shake of the best", "energy_eV": 0.0}], "structure": {"cell_ang": [[6.21, -4.975, 0.0], [6.21, 4.975, 0.0], [0.0, 0.0, 21.5]], "atoms_ang": ["Al 0.000 0.865 6.569", "N 0.000 -2.382 6.313", "Al 1.552 -1.791 7.030", "N 1.552 -4.874 7.106", "Al 1.552 -0.028 9.019", "N 1.552 -1.898 8.987", "Al 3.104 -2.476 9.835", "N 3.104 -4.375 9.835", "Al 3.104 0.011 11.628", "N 3.104 -1.887 11.628", "Al 4.673 -2.489 12.504", "N 4.659 -4.379 12.507", "Al 4.645 0.048 14.373", "N 4.612 -1.839 14.309", "N 6.209 -4.469 15.150", "Al 3.104 0.865 6.570", "N 3.104 -2.382 6.313", "Al 4.657 -1.791 7.029", "N 4.657 -4.874 7.105", "Al 4.657 -0.029 9.020", "N 4.657 -1.899 8.986", "Al 6.209 -2.476 9.835", "N 6.209 -4.375 9.835", "Al 6.209 0.011 11.628", "N 6.209 -1.887 11.628", "Al 7.746 -2.489 12.504", "N 7.760 -4.379 12.507", "Al 7.773 0.048 14.373", "N 7.806 -1.839 14.309", "Al 9.337 -2.594 14.942", "N 9.311 -4.339 15.157", "Al 6.209 0.865 6.570", "N 6.209 -2.382 6.312", "Al 7.762 -1.791 7.029", "N 7.762 -4.874 7.105", "Al 7.762 -0.029 9.020", "N 7.762 -1.899 8.986", "Al 9.314 -2.476 9.835", "N 9.314 -4.375 9.835", "Al 9.314 0.011 11.628", "N 9.314 -1.887 11.628", "Al 10.866 -2.491 12.470", "N 10.865 -4.376 12.500", "Al 10.843 0.033 14.363", "N 10.874 -1.862 14.300", "Al 12.419 -2.589 14.949", "N 12.419 -4.349 15.132", "Al 9.314 0.865 6.570", "N 9.314 -2.382 6.313", "Al 10.866 -1.791 7.030", "N 10.866 -4.874 7.106", "Al 10.866 -0.028 9.019", "N 10.867 -1.898 8.987", "Al 12.419 -2.476 9.835", "N 12.419 -4.375 9.835", "Al 12.419 0.011 11.628", "N 12.419 -1.887 11.628", "Al 13.972 -2.491 12.470", "N 13.973 -4.376 12.500", "Al 13.995 0.033 14.363", "N 13.964 -1.862 14.300", "Al 15.501 -2.594 14.942", "N 15.527 -4.339 15.157", "Sn 6.209 -2.488 15.570"]}}, "clean_slab_r2SCAN": {"slab_gap_eV": 3.51, "ionisation_energy_of_the_highest_filled_level_which_may_be_a_surface_state_eV": 5.92, "largest_move_from_the_crystal's_sites_ang": 0.91}, "rigid_opening_with_guests_r2SCAN": {"columns": ["opening_ang", "energy_J_per_m2", "traction_GPa", "gap_eV", "largest_moment_muB"], "rows": ["0 | 0.0 | -0.02 | 0.61 | 0.18", "0.25 | 0.515 | 33.8 | 0.64 | 0.2", "0.45 | 1.262 | 39.1 | 0.69 | 0.23", "0.65 | 2.029 | 37.0 | 0.73 | 0.23", "0.9 | 2.878 | 30.6 | 0.75 | 0.22", "1.4 | 4.052 | 17.0 | 0.72 | 0.24", "2.2 | 4.856 | 5.29 | 0.71 | 0.24", "apart | 5.224 | – | 0.83 | 0.23"]}, "rigid_opening_clean_r2SCAN": {"columns": ["opening_ang", "energy_J_per_m2", "traction_GPa", "gap_eV"], "rows": ["0 | 0.0 | 0.0 | 4.93", "0.25 | 0.578 | 38.1 | 4.64", "0.45 | 1.426 | 44.5 | 4.35", "0.65 | 2.302 | 42.3 | 4.01", "0.9 | 3.273 | 35.0 | 3.47", "1.4 | 4.626 | 19.7 | 2.49", "2.2 | 5.569 | 6.28 | 1.83", "apart | 6.005 | – | 1.73"]}, "notes_on_the_results": {"doubts": ["The clean slab's relaxation reaches its held middle, whose bonds changed by up to 1.4% and whose forces reach 0.5 eV/Å. So a thicker slab may give a lower work."]}, "run_times": ["r²SCAN relaxation of the crystal, in VASP (4 atoms): 196 s on 16 vCPUs (AMD EPYC).", "a search of cuts and their faces on the learned potential PET-MAD (16 atoms): 125 s on 16 vCPUs (AMD EPYC).", "r²SCAN relaxation of a slab, in VASP, 2 runs (16 atoms): 266 to 466 s each on 16 vCPUs (AMD EPYC).", "r²SCAN relaxation of a slab, from a shake, in VASP (16 atoms): 495 s on 16 vCPUs (AMD EPYC).", "a search of faces in a wider cell on the learned potential PET-MAD (64 atoms): 728 s on 16 vCPUs (AMD EPYC).", "r²SCAN relaxation of a slab, in VASP, 3 runs (64 atoms): 514 to 1,887 s each on 32 vCPUs (AMD EPYC, Intel Xeon).", "r²SCAN relaxation of a slab, from a shake, in VASP, 2 runs (64 atoms): 3,745 to 3,980 s each on 32 vCPUs (AMD EPYC).", "a search of a guest's sites on the learned potential PET-MAD (64 atoms): 418 s on 16 vCPUs (AMD EPYC).", "r²SCAN single point of the closed cell, in VASP, 5 runs (64 atoms): 88 to 3,533 s each on 32 vCPUs (AMD EPYC, Intel Xeon).", "r²SCAN single point of a slab, in VASP, 7 runs (64 atoms): 296 to 9,336 s each on 32 vCPUs (AMD EPYC).", "r²SCAN single point of a partly opened cut, in VASP, 12 runs (64 atoms): 334 to 6,189 s each on 32 vCPUs (AMD EPYC, Intel Xeon).", "PBEsol relaxation of the crystal, in VASP (4 atoms): 38 s on 16 vCPUs (AMD EPYC).", "PBEsol single point of the closed cell, in VASP, 2 runs (64 atoms): 258 to 1,953 s each on 32 vCPUs (AMD EPYC).", "PBEsol single point of a slab, in VASP, 4 runs (64 atoms): 474 to 2,051 s each on 32 vCPUs (AMD EPYC, Intel Xeon).", "PBEsol single point of a partly opened cut, in VASP, 2 runs (64 atoms): 343 to 1,531 s each on 32 vCPUs (Intel Xeon).", "r²SCAN+rVV10 single point of the closed cell, in VASP, 2 runs (64 atoms): 637 to 2,021 s each on 32 vCPUs (AMD EPYC).", "r²SCAN+rVV10 single point of a slab, in VASP, 4 runs (64 atoms): 865 to 3,382 s each on 32 vCPUs (AMD EPYC, Intel Xeon).", "r²SCAN+rVV10 single point of a partly opened cut, in VASP, 2 runs (64 atoms): 528 to 2,891 s each on 32 vCPUs (AMD EPYC).", "HSE06 single point of the closed cell, in VASP, 2 runs (64 atoms): 988 to 5,527 s each on 32 vCPUs (AMD EPYC, Intel Xeon).", "HSE06 single point of a slab, in VASP, 2 runs (64 atoms): 2,573 to 13,605 s each on 32 vCPUs (AMD EPYC, Intel Xeon).", "r²SCAN relaxation of the crystal with its guest, in VASP, 2 runs (64 atoms): 1,484 to 1,829 s each on 32 vCPUs (AMD EPYC).", "r²SCAN relaxation of the crystal with its guest, from a shake, in VASP (64 atoms): 4,859 s on 32 vCPUs (Intel Xeon)."]}